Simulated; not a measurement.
{"material": "amorphous Si₄₁Al₃₃Ta₂₆ oxynitride with 7% N", "family": "silicate, aluminate and oxynitride glasses", "design": {"Al": 33, "Mg": 0, "Sr": 0, "La": 0, "Y": 0, "Sc": 0, "Ta": 26, "Ti": 0, "nitrogen": 7}, "nominal_atomic_percent": {"Si": 14.14, "Al": 11.38, "Ta": 8.97, "O": 60.91, "N": 4.58}, "method": "One small cell of this glass, which a learned potential quenched from the melt. r²SCAN in the DFT code relaxed the atoms without spin, in a cell whose volume the potential had set, and HSE06 was run on the result. A gap lies between a cell's highest filled and lowest empty levels at Γ, so tail and defect states count. The formation energy is from the elements' crystals and O₂ and N₂ molecules, with no correction. The quench is many orders of magnitude faster than any real melt's, and the glass has no hydrogen or pores, so a deposited film may be denser or lighter. This composition may crystallise, unmix or lose nitrogen when it is really melted.", "check_against_measurements": "None of these values has been checked against measurements.", "atoms_in_the_cell": {"Al": 9, "N": 4, "O": 49, "Si": 12, "Ta": 7}, "shows_crystalline_order": false, "formation_energy_ev_per_atom": -2.798, "r2scan_gap_ev": 2.727, "hse06_gap_ev": 3.705, "relaxation": {"converged": true, "steps": 9, "energy_change_ev": -0.244, "largest_force_left_ev_per_angstrom": 0.013}, "structure_from_the_learned_potential": {"cubic_cell_side_angstrom": 10.542, "positions_angstrom": {"Al": [[7.255, 3.542, 7.942], [4.563, 5.991, 5.173], [9.976, 9.231, 1.059], [10.075, 7.795, 7.226], [1.635, 2.11, 4.798], [2.685, 6.737, 2.746], [4.67, 1.099, 2.198], [9.169, 7.432, 4.735], [1.826, 7.314, 5.257]], "N": [[0.341, 1.403, 8.882], [2.123, 9.647, 9.44], [4.322, 10.355, 3.527], [7.124, 10.002, 4.223]], "O": [[9.958, 10.086, 10.081], [8.553, 3.495, 3.407], [4.776, 2.857, 2.683], [0.133, 7.149, 5.643], [3.255, 2.705, 4.763], [7.601, 0.519, 9.767], [10.248, 6.479, 8.3], [8.416, 8.026, 6.338], [5.288, 7.308, 4.202], [0.683, 3.98, 8.325], [6.985, 8.172, 8.429], [4.948, 1.022, 9.372], [5.275, 4.477, 4.827], [7.114, 5.32, 7.929], [3.079, 8.117, 1.491], [1.14, 2.237, 6.431], [8.524, 9.906, 1.763], [0.822, 9.942, 1.846], [4.426, 3.354, 10.484], [0.764, 5.415, 10.484], [3.348, 0.277, 1.259], [1.709, 0.427, 4.288], [6.097, 1.075, 1.252], [2.313, 5.955, 8.412], [5.711, 9.013, 6.365], [1.081, 6.182, 2.433], [9.543, 8.895, 3.906], [5.552, 3.157, 8.086], [0.029, 9.364, 7.675], [7.645, 0.016, 6.883], [2.905, 2.496, 8.463], [5.851, 1.916, 4.908], [4.158, 7.707, 9.024], [5.474, 9.411, 10.48], [5.717, 5.783, 10.343], [2.584, 7.958, 6.685], [8.963, 1.082, 3.867], [10.025, 7.56, 0.805], [9.292, 5.201, 1.606], [0.552, 2.685, 3.522], [4.62, 6.32, 7.048], [8.351, 2.992, 9.225], [2.176, 8.255, 3.822], [7.927, 2.749, 6.48], [9.53, 2.027, 1.335], [3.864, 5.585, 2.041], [8.379, 6.139, 3.939], [6.75, 4.847, 2.166], [2.906, 6.096, 4.584]], "Si": [[9.647, 2.387, 2.951], [1.311, 2.523, 7.985], [3.279, 7.068, 7.8], [4.424, 2.54, 9.038], [7.221, 8.984, 7.02], [6.107, 0.371, 10.357], [0.806, 5.475, 8.876], [0.043, 6.128, 1.222], [4.739, 3.052, 4.364], [8.248, 4.994, 2.816], [0.623, 10.209, 8.923], [8.56, 10.014, 3.336]], "Ta": [[7.524, 1.28, 5.447], [5.982, 6.562, 8.66], [5.124, 4.563, 1.264], [3.524, 9.218, 0.012], [2.327, 9.93, 2.931], [5.453, 9.153, 4.468], [9.213, 1.545, 10.025]]}}, "structure_relaxed_by_dft": {"cubic_cell_side_angstrom": 10.542, "positions_angstrom": {"Al": [[7.263, 3.562, 7.972], [4.567, 5.977, 5.16], [9.956, 9.188, 1.022], [10.101, 7.817, 7.219], [1.642, 2.123, 4.814], [2.682, 6.742, 2.722], [4.693, 1.052, 2.214], [9.18, 7.411, 4.729], [1.845, 7.308, 5.253]], "N": [[0.335, 1.413, 8.912], [2.089, 9.642, 9.48], [4.303, 10.354, 3.563], [7.123, 9.986, 4.173]], "O": [[9.919, 10.074, 10.052], [8.493, 3.436, 3.441], [4.771, 2.861, 2.682], [0.146, 7.158, 5.639], [3.281, 2.691, 4.81], [7.583, 0.546, 9.717], [10.277, 6.526, 8.317], [8.424, 8.044, 6.329], [5.242, 7.325, 4.222], [0.644, 4.004, 8.291], [6.997, 8.192, 8.405], [4.924, 1.059, 9.375], [5.296, 4.466, 4.821], [7.139, 5.355, 7.928], [3.061, 8.077, 1.445], [1.122, 2.21, 6.447], [8.534, 9.94, 1.732], [0.802, 9.853, 1.838], [4.405, 3.389, 10.499], [0.751, 5.401, 10.495], [3.35, 0.24, 1.282], [1.677, 0.465, 4.215], [6.101, 1.127, 1.23], [2.325, 5.936, 8.438], [5.702, 9.056, 6.382], [1.074, 6.184, 2.44], [9.536, 8.843, 3.855], [5.553, 3.231, 8.14], [0.053, 9.396, 7.644], [7.682, 0.041, 6.81], [2.892, 2.546, 8.458], [5.891, 1.913, 4.873], [4.165, 7.694, 9.039], [5.48, 9.448, 10.492], [5.74, 5.784, 10.324], [2.6, 7.921, 6.691], [9.004, 1.048, 3.868], [9.937, 7.505, 0.824], [9.335, 5.113, 1.675], [0.523, 2.743, 3.579], [4.645, 6.299, 7.077], [8.386, 3.017, 9.256], [2.215, 8.246, 3.816], [7.902, 2.732, 6.505], [9.564, 2.06, 1.35], [3.881, 5.578, 2.021], [8.373, 6.1, 3.971], [6.76, 4.865, 2.168], [2.897, 6.048, 4.593]], "Si": [[9.66, 2.396, 2.956], [1.291, 2.545, 7.996], [3.286, 7.05, 7.823], [4.402, 2.568, 9.051], [7.223, 9.007, 6.984], [6.092, 0.398, 10.34], [0.809, 5.485, 8.889], [0.027, 6.098, 1.233], [4.743, 3.044, 4.356], [8.247, 4.958, 2.849], [0.605, 10.216, 8.928], [8.56, 9.977, 3.307]], "Ta": [[7.573, 1.328, 5.384], [5.992, 6.58, 8.653], [5.136, 4.55, 1.264], [3.521, 9.179, 10.529], [2.307, 9.927, 2.907], [5.457, 9.17, 4.471], [9.198, 1.548, 10.054]]}}, "run_times": ["a learned potential's quench at 7 K/ps in LAMMPS, 4 melts to a run, 4 runs (400 to 403 atoms): 3,583 to 3,800 s each on 4 vCPUs (AMD EPYC, Intel Xeon).", "a learned potential's quench of 6 small cells in LAMMPS (78 atoms): 289 s on 4 vCPUs (AMD EPYC).", "r²SCAN relaxation, 6 runs (78 to 81 atoms): 31 to 60 s each on 16 vCPUs (AMD EPYC, Intel Xeon).", "r²SCAN single point, 6 runs (78 to 81 atoms): 6 to 8 s each on 16 vCPUs (AMD EPYC).", "HSE06 single point, 6 runs (78 to 81 atoms): 12 to 31 s each on 16 vCPUs (AMD EPYC, Intel Xeon)."]}